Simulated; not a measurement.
{"formula": "Pt4SnSb3", "space_group": "Pmm2", "property": "plasma frequency and Fermi velocity", "method": {"name": "r²SCAN", "program": "The DFT code and BoltzTraP2 26.3.1", "known_error": "In our tests on 28 metals, its plasma frequencies missed the measured ones by 13% in the median and were mostly too high, most of all in the magnets Fe and FeSn, at 1.7 and 2.6 times the measured."}, "notes": ["BoltzTraP2 interpolated the bands from 3768 irreducible k-points. The sums over the Fermi surface are at 300 K, without spin–orbit coupling. The plasma frequency is Drude's, unscreened. All electrons are taken to have one mean free path λ, which isn't calculated. Correlations that make electrons heavier are left out."], "values": {"plasma_frequency_eV": 5.29, "rms_fermi_velocity_1e5_m_per_s": 7.29, "resistivity_times_mean_free_path_1e-16_ohm_m2": 13.8, "lowest_plasma_frequency_eV": 4.99, "highest_plasma_frequency_eV": 5.61, "resistivity_times_mean_free_path_along_best_axis_1e-16_ohm_m2": 11.8, "resistivity_times_mean_free_path_along_worst_axis_1e-16_ohm_m2": 15.5}, "structure": {"cell": {"a": 4.167, "b": 5.505, "c": 7.222}, "sites": [["Pt", "2g", 0, 0.2505, 0], ["Pt", "2h", 0.5, 0.2496, 0.4987], ["Sn", "1a", 0, 0, 0.3321], ["Sb", "1b", 0, 0.5, 0.6641], ["Sb", "1c", 0.5, 0, 0.8329], ["Sb", "1d", 0.5, 0.5, 0.1688]], "relaxed_in": "r²SCAN", "starting_structure": "a guess, made by putting other elements into another crystal's structure, and relaxing or resizing it with learned potentials"}, "ground_state": {"method": "r²SCAN", "program": "dft", "energy_above_hull_meV_per_atom": 8, "magnetic_order": "none"}, "notes_on_the_results": {"notes": ["The plasma frequency is 5.61 eV along a, 5.25 along c and 4.99 along b, with a root mean square of 5.29. On their own k-mesh, these sums have 0.42 states per eV and atom at the Fermi level.", "The resistivity times λ is 11.8 × 10⁻¹⁶ Ω m² along a, 14.8 along c and 15.5 along b, with a harmonic mean of 13.8."]}, "run_times": {"this_property": ["r²SCAN single point with band energies (8 atoms, 280 k-points, bands at 90 k-points): 36 s on 4 vCPUs (AMD EPYC).", "r²SCAN single point with band energies, 10 runs (8 atoms, 280 k-points): from 20 s (bands at 220 k-points) to 54 s (bands at 1,256 k-points) on 16 vCPUs (AMD EPYC), summing to 5.8 min.", "BoltzTraP2, band interpolation and Boltzmann transport, 4 runs (8 atoms, 6 bands): from 8 s (90 irreducible k-points) to 21 s (1,386 irreducible k-points) on 4 vCPUs (AMD EPYC), summing to 47 s.", "BoltzTraP2, band interpolation and Boltzmann transport (8 atoms, 6 bands, 3,768 irreducible k-points): 51 s on 32 vCPUs (AMD EPYC).", "Together these used 2.1 vCPU-hours."]}}